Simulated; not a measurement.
{"series": "Light impurities in Ta₂AlC, at Al vacancies", "what_changes": "the guest", "about": "These values are gathered from the members' own records, and the series may have further members that aren't given here. A pair of members is compared in the methods that have both. The methods disagree on it if two put it in opposite orders, each by more than any stated margin, and it's otherwise too close to tell if one is within that margin. Signs are counted likewise. A percentage is null where the mean size is within the margin. Agreement between methods doesn't show that they're right.", "quantities": [{"quantity": "the static solution energy from the guest's element, with the removed atom going to its own pure element, in eV", "methods_and_checks": ["Calculated in VASP, in an ideal crystal, at r²SCAN's structures, which began from learned potentials' searches. The other methods are single points. We found no sound measurement for this sort of guest and host, so these values are unchecked."], "members": [{"member": "H", "note": "The guest's element is taken as H₂ gas.", "r²SCAN": 2.04, "r²SCAN+rVV10": 2.09, "PBEsol": 2.03, "RPBE": 2.06}, {"member": "B", "note": "The guest's element is taken as α-rhombohedral B. In the lowest interstitial at least one of the host's atoms has left its own site, which may take a high barrier. The values assume that such an atom stays near, though it may go off altogether and leave the guest with a vacancy. By the quicker settings, the guest in the undisturbed crystal lies about 0.5 eV higher, and would have a higher solution energy, a stronger binding to vacancies and perhaps a lower barrier, by up to that much. Its own record lists a doubt.", "r²SCAN": 2.58, "r²SCAN+rVV10": 2.57, "PBEsol": 2.55, "RPBE": 2.49}, {"member": "N", "note": "The guest's element is taken as N₂ gas. The guest is hardly bound, or repelled, at the places tried near that vacancy, and one further off may bind it more.", "r²SCAN": 1.43, "r²SCAN+rVV10": 1.4, "PBEsol": 1.54, "RPBE": 1.87}, {"member": "F", "note": "The guest's element is taken as F₂ gas.", "r²SCAN": -0.65, "r²SCAN+rVV10": -0.66, "PBEsol": -0.28, "RPBE": -0.13}, {"member": "Cl", "note": "The guest's element is taken as Cl₂ gas.", "r²SCAN": 2.68, "r²SCAN+rVV10": 2.54, "PBEsol": 2.29, "RPBE": 2.78}], "agreement": {"margin": 0.03, "all methods": {"on_each_member's_sign": {"agree": 5, "disagree": 0}, "on_each_pair's_order": {"agree": 9, "disagree": 1}}, "r²SCAN+rVV10 against r²SCAN": {"on_each_member's_sign": {"agree": 5, "disagree": 0}, "on_each_pair's_order": {"agree": 9, "disagree": 0, "too_close_to_tell": 1}, "mean_difference": -0.028, "mean_absolute_difference_as_percent_of_the_mean_size": 2.6, "mean_absolute_difference_in_changes_between_members_as_percent_of_their_mean_size": 5.1}, "PBEsol against r²SCAN": {"on_each_member's_sign": {"agree": 5, "disagree": 0}, "on_each_pair's_order": {"agree": 9, "disagree": 1}, "mean_difference": 0.01, "mean_absolute_difference_as_percent_of_the_mean_size": 9.7, "mean_absolute_difference_in_changes_between_members_as_percent_of_their_mean_size": 21.3}, "RPBE against r²SCAN": {"on_each_member's_sign": {"agree": 5, "disagree": 0}, "on_each_pair's_order": {"agree": 10, "disagree": 0}, "mean_difference": 0.198, "mean_absolute_difference_as_percent_of_the_mean_size": 12.5, "mean_absolute_difference_in_changes_between_members_as_percent_of_their_mean_size": 21.0}}}, {"quantity": "the static binding energy of an interstitial guest to the vacancy, positive where they attract, in eV", "methods_and_checks": ["Calculated in VASP, in an ideal crystal, at r²SCAN's structures, which began from learned potentials' searches. The other methods are single points. We found no sound measurement for this sort of guest and host, so these values are unchecked."], "members": [{"member": "H", "r²SCAN": 1.23, "r²SCAN+rVV10": 1.23, "PBEsol": 1.16, "RPBE": 1.2}, {"member": "B", "note": "In the lowest interstitial at least one of the host's atoms has left its own site, which may take a high barrier. The values assume that such an atom stays near, though it may go off altogether and leave the guest with a vacancy. By the quicker settings, the guest in the undisturbed crystal lies about 0.5 eV higher, and would have a higher solution energy, a stronger binding to vacancies and perhaps a lower barrier, by up to that much. Its own record lists a doubt.", "r²SCAN": 1.23, "r²SCAN+rVV10": 1.37, "PBEsol": 1.63, "RPBE": 1.17}, {"member": "N", "note": "The guest is hardly bound, or repelled, at the places tried near that vacancy, and one further off may bind it more.", "r²SCAN": -0.14, "r²SCAN+rVV10": -0.16, "PBEsol": -0.1, "RPBE": -0.1}, {"member": "F", "r²SCAN": 1.16, "r²SCAN+rVV10": 1.16, "PBEsol": 1.12, "RPBE": 1.1}, {"member": "Cl", "r²SCAN": 2.34, "r²SCAN+rVV10": 2.4, "PBEsol": 2.64, "RPBE": 2.46}], "agreement": {"margin": 0.03, "all methods": {"on_each_member's_sign": {"agree": 5, "disagree": 0}, "on_each_pair's_order": {"agree": 9, "disagree": 0, "too_close_to_tell": 1}}, "r²SCAN+rVV10 against r²SCAN": {"on_each_member's_sign": {"agree": 5, "disagree": 0}, "on_each_pair's_order": {"agree": 9, "disagree": 0, "too_close_to_tell": 1}, "mean_difference": 0.036, "mean_absolute_difference_as_percent_of_the_mean_size": 3.6, "mean_absolute_difference_in_changes_between_members_as_percent_of_their_mean_size": 7.6}, "PBEsol against r²SCAN": {"on_each_member's_sign": {"agree": 5, "disagree": 0}, "on_each_pair's_order": {"agree": 9, "disagree": 0, "too_close_to_tell": 1}, "mean_difference": 0.126, "mean_absolute_difference_as_percent_of_the_mean_size": 13.9, "mean_absolute_difference_in_changes_between_members_as_percent_of_their_mean_size": 25.4}, "RPBE against r²SCAN": {"on_each_member's_sign": {"agree": 5, "disagree": 0}, "on_each_pair's_order": {"agree": 9, "disagree": 0, "too_close_to_tell": 1}, "mean_difference": 0.002, "mean_absolute_difference_as_percent_of_the_mean_size": 5.1, "mean_absolute_difference_in_changes_between_members_as_percent_of_their_mean_size": 9.1}}}]}